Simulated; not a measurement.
{"series": "added X (12.9 per nm², or 1 for each (1×1) cell of the unreconstructed face), on TiN(111), with a full layer of O in the places of the next N", "what_changes": "the halogen X", "about": "These values are gathered from the members' own records, and the series may have further members that aren't given here. A pair of members is compared in the methods that have both. The methods disagree on it if two put it in opposite orders, each by more than any stated margin, and it's otherwise too close to tell if one is within that margin. Signs are counted likewise. A percentage is null where the mean size is within the margin. Agreement between methods doesn't show that they're right.", "quantities": [{"quantity": "the mean energy of 1/2 X₂(g) → X(surface), in eV", "methods_and_checks": ["r²SCAN+rVV10, on the lowest structures that a search on learned potentials and DFT's relaxations found. A mean or a change counts from the starting surface. RPBE and rev-vdW-DF2 are single points on the r²SCAN+rVV10 structures and lattice, and of those only rev-vdW-DF2 has dispersion. The cell keeps the untreated lattice, so a modified layer can be strained. Energies have no zero-point, thermal or spin–orbit terms, and none is a barrier. These values haven't been checked against measurements."], "members": [{"member": "F", "note": "Back bonds broken in the cell: 18. Added atoms that lie beneath a neighbour: 0. Atoms other than H, N, O, S and halogens that lie over 1.2 Å from the starting places that they best match: 6 Ti (up to 2.1 Å; 6 lifted by over 1.5 Å, and at most 2.1).", "r²SCAN+rVV10": -3.69, "RPBE": -3.26, "rev-vdW-DF2": -3.39}, {"member": "Cl", "note": "Back bonds broken in the cell: 21. Added atoms that lie beneath a neighbour: 3. Atoms other than H, N, O, S and halogens that lie over 1.2 Å from the starting places that they best match: 5 Ti (up to 7.1 Å; 5 lifted by over 1.5 Å, and at most 5.4). New bonds among the surface's own atoms: 1 Ti–O.", "r²SCAN+rVV10": -1.39, "RPBE": -1.09, "rev-vdW-DF2": -1.18}], "agreement": {"margin": 0.03, "all methods": {"on_each_member's_sign": {"agree": 2, "disagree": 0}, "on_each_pair's_order": {"agree": 1, "disagree": 0}}, "RPBE against r²SCAN+rVV10": {"on_each_member's_sign": {"agree": 2, "disagree": 0}, "on_each_pair's_order": {"agree": 1, "disagree": 0}, "mean_difference": 0.365, "mean_absolute_difference_as_percent_of_the_mean_size": 14.4, "mean_absolute_difference_in_changes_between_members_as_percent_of_their_mean_size": 5.7}, "rev-vdW-DF2 against r²SCAN+rVV10": {"on_each_member's_sign": {"agree": 2, "disagree": 0}, "on_each_pair's_order": {"agree": 1, "disagree": 0}, "mean_difference": 0.255, "mean_absolute_difference_as_percent_of_the_mean_size": 10.0, "mean_absolute_difference_in_changes_between_members_as_percent_of_their_mean_size": 3.9}}}, {"quantity": "the change of the work function, in eV", "methods_and_checks": ["r²SCAN+rVV10, on the lowest structures that a search on learned potentials and DFT's relaxations found. A mean or a change counts from the starting surface. RPBE and rev-vdW-DF2 are single points on the r²SCAN+rVV10 structures and lattice, and of those only rev-vdW-DF2 has dispersion. The cell keeps the untreated lattice, so a modified layer can be strained. Energies have no zero-point, thermal or spin–orbit terms, and none is a barrier. These values haven't been checked against measurements. A rebuilt layer's shift of levels depends on the structure that its search ended in, which all the methods share. In 76 such layers a second search moved it by a mean 22% (0.24 eV) in r²SCAN+rVV10, and by up to 2 eV, with a change of sign. It moved 78 plain overlayers' shifts by a mean 4%, and seven of those by 0.05 to 0.5 eV."], "members": [{"member": "F", "r²SCAN+rVV10": 1.12, "RPBE": 1.12, "rev-vdW-DF2": 1.06}, {"member": "Cl", "r²SCAN+rVV10": 1.32, "RPBE": 1.33, "rev-vdW-DF2": 1.15}], "agreement": {"margin": 0.03, "all methods": {"on_each_member's_sign": {"agree": 2, "disagree": 0}, "on_each_pair's_order": {"agree": 1, "disagree": 0}}, "RPBE against r²SCAN+rVV10": {"on_each_member's_sign": {"agree": 2, "disagree": 0}, "on_each_pair's_order": {"agree": 1, "disagree": 0}, "mean_difference": 0.005, "mean_absolute_difference_as_percent_of_the_mean_size": 0.4, "mean_absolute_difference_in_changes_between_members_as_percent_of_their_mean_size": 5.0}, "rev-vdW-DF2 against r²SCAN+rVV10": {"on_each_member's_sign": {"agree": 2, "disagree": 0}, "on_each_pair's_order": {"agree": 1, "disagree": 0}, "mean_difference": -0.115, "mean_absolute_difference_as_percent_of_the_mean_size": 9.4, "mean_absolute_difference_in_changes_between_members_as_percent_of_their_mean_size": 55.0}}}, {"quantity": "the energy to take off TiX₄(g), in eV", "methods_and_checks": ["r²SCAN+rVV10. Each value is one local removal from the lowest structure that a search found, with ligands from within 5 Å. What stays behind was only relaxed, so a value is an upper bound, and can jump by several eV between members with the atom that was within reach and how well its hole heals. All the methods share those structures, so their agreement doesn't make such a jump a trend in etching. None has been checked against a measurement. RPBE and rev-vdW-DF2 are single points on the r²SCAN+rVV10 structures and lattice, and of those only rev-vdW-DF2 has dispersion. The cell keeps the untreated lattice, so a modified layer can be strained. Energies have no zero-point, thermal or spin–orbit terms, and none is a barrier."], "members": [{"member": "F", "note": "Bonds cut: 5 Ti–F and 3 Ti–O. It had 3 of its 4 ligands, but by the net change it left 1 of those behind, and took 2 from other atoms. With the rest in its lowest known form it would be 1.60 eV in r²SCAN+rVV10.", "r²SCAN+rVV10": 2.34, "RPBE": -0.25, "rev-vdW-DF2": 1.61}, {"member": "Cl", "note": "Bonds cut: 3 Ti–Cl. It had 4 of its 4 ligands already.", "r²SCAN+rVV10": 0.71, "RPBE": -0.83, "rev-vdW-DF2": 0.52}], "agreement": {"margin": 0.03, "all methods": {"on_each_member's_sign": {"agree": 0, "disagree": 2}, "on_each_pair's_order": {"agree": 1, "disagree": 0}}, "RPBE against r²SCAN+rVV10": {"on_each_member's_sign": {"agree": 0, "disagree": 2}, "on_each_pair's_order": {"agree": 1, "disagree": 0}, "mean_difference": -2.06, "mean_absolute_difference_as_percent_of_the_mean_size": 135.4, "mean_absolute_difference_in_changes_between_members_as_percent_of_their_mean_size": 64.4}, "rev-vdW-DF2 against r²SCAN+rVV10": {"on_each_member's_sign": {"agree": 2, "disagree": 0}, "on_each_pair's_order": {"agree": 1, "disagree": 0}, "mean_difference": -0.46, "mean_absolute_difference_as_percent_of_the_mean_size": 30.2, "mean_absolute_difference_in_changes_between_members_as_percent_of_their_mean_size": 33.1}}}]}